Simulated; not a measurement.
{"reaction": "Si(OCH3)3(CH2CH2CH3) + Si(O)(OSiH3)3 → Si(OCH2)(OCH3)2(CH2CH2CH3) + Si(OH)(OSiH3)3", "site": "Si(O)(OSiH3)3 stands for a non-bridging oxygen, which is an Si–O radical. The surface is silica.", "what": "Abstraction. It breaks C–H, and makes O–H.", "about": "In area-selective deposition, unwanted growth often starts at a few sites or flaws of the surface that should stay bare. This is one first reaction at such a site, of a precursor, a fragment of one, an inhibitor, a co-reactant or a by-product. The second reactant is a small molecule that stands for one site of a surface, and its other groups only cap the bonds that would go on into the solid. It's free in the gas, so it lacks the solid's stiffness, crowding and neighbouring sites, and a cap that bends round and binds can set a value or a trend. Each molecule is taken as a monomer, though some dimerise, as many of Al's do. The entropies and rates are those of two free molecules, so they don't give a chance of sticking to a surface. The reaction was listed by rule, so the same pair may react faster in another way, and its molecules may never have been made. A complex may be held by a cap, and needn't be the lowest. Formulas show which atoms were joined at the start, and no multiple bonds.", "method": {"program": "PySCF 2.15.1, in Gaussian basis sets with density fitting. Elements beyond Kr have scalar-relativistic core potentials, and lighter ones no relativity.", "search": "The learned potential OrbMol-v2 searched each molecule's shapes, conformers and spins. It sought the path from random guesses with the bonds half made, and by drawing the free molecules together, and followed each saddle down on both sides. Isomers of one complex are taken to interconvert freely.", "structures": "The lowest few forms of each molecule and the lowest path's saddles were relaxed in ωB97X-D3(BJ), in def2-TZVP with def2-SVP on C and H. So were that path's intermediates, and the reactants' complex and the deepest one where the potential binds them by over 34 kJ/mol, in one whole spin. That functional also gave the harmonic vibrations (by finite differences), the dipoles, the Mayer bond orders and the Hirshfeld charges, whose free atoms are spherical, spin-restricted Hartree–Fock ones.", "energies": "Single points on those structures in def2-TZVPD, with no counterpoise correction. ωB97M-V is the main method, and each molecule has the spin that is lowest in it. Open shells are unrestricted, and so is a singlet saddle, pair's complex or molecule with a partly filled d shell, where ωB97X-D3(BJ) finds that lower. Those states were tested for stability only in that functional, from which the others start. The d⁰ molecules of Cr, Ru and Os were tested too, unless a doubt says otherwise, but are taken as open shells only where all four functionals prefer that by 8 kJ/mol or more, since exact exchange favours it. Other singlet molecules are restricted and untested. r²SCAN has no exact exchange, and usually puts barriers too low. Spin–orbit coupling is left out, but for the levels of free O, OH and halogen atoms, which are from separate first-order PBE0 runs in our DFT code.", "thermal_terms": "Ideal gases at 1 bar, of rigid rotors with unscaled harmonic vibrations, each in one conformer. The entropy of modes under about 100 cm⁻¹ is damped by Grimme's formula. All the methods share these terms.", "rates": "Transition-state theory from the free reactants over each saddle, with Eckart's tunnelling. That is in series with their meeting, as hard spheres 5 Å across, and with the products' parting, by detailed balance with such a meeting (or for a single product, with its falling apart at kT/h). They're forward rates, in the limit of high pressure, with any complex in a steady state. An error of 10 kJ/mol changes one eightfold at 300 °C. The shared entropies' error can be tenfold too, and isn't in the spread."}, "known_errors": ["Against measurements on small molecules, ωB97M-V missed three of our five marks. Its reaction enthalpies are off by 7 kJ/mol on average (8%) in 27 cases with no transition metal, which passed, and by 20 (24%) in 14 with one, which missed. Its 16 rates of abstraction are off threefold on average, which passed. Its 12 other rates are off twentyfold, and their changes between like cases by 106%, which missed. The worst are its only two of transition metals: Ti(NMe2)4 with NH3 is ten million times too slow, for no known reason, and Fe(CO)4 with H2, which changes spin, 20,000 times too fast. Its 20 activation energies are off by 7 kJ/mol (42%), which missed. In that order CCSD(T), which lacks that Ti case, is off by 6%, 16%, elevenfold, eightfold and 21%. Four more cases have no calculated rate. Nearly all the rates are of silanes and germanes, and none is of Mo, W, Ru, Rh or Ir, nor of an exchange between centres, a silylation, an addition to an oxo or a transfer of O.", "In 47 random cases with a rate, most of them small, a separate search from other random starts gave one over ten times higher in 1 (2%), by 300,000 times, and over ten times lower in 2.", "DFT refines only the potential's lowest saddle for a stage, unless that fails. ", "No site's model was checked against a measurement on a surface. So a small difference between two sites may be chance."], "molecules": {"Si(OCH3)3(CH2CH2CH3)": {"spin": "singlet", "reacting_bonds": ["C–H 1.10 Å, order 0.98"], "charges_e": ["C -0.03"], "dipole_D": 1.36, "symmetry_number": 1}, "Si(O)(OSiH3)3": {"spin": "doublet", "dipole_D": 1.33, "symmetry_number": 1}, "Si(OCH2)(OCH3)2(CH2CH2CH3)": {"spin": "doublet", "dipole_D": 1.43, "symmetry_number": 1}, "Si(OH)(OSiH3)3": {"spin": "singlet", "reacting_bonds": ["O–H 0.96 Å, order 0.93"], "charges_e": ["O -0.31"], "dipole_D": 0.85, "symmetry_number": 1}}, "reaction_enthalpy_at_298_K_kJ_mol": {"ωB97M-V": -107.9, "PW6B95-D3(BJ)": -103.8, "PBE0-D3(BJ)": -108.2, "r²SCAN-D4": -109.5, "range": "5.7 kJ/mol, 5% of their mean size", "signs": "agree"}, "of_which_zero_point_kJ_mol": -6.4, "reaction_entropy_at_298_K_J_mol_K": -5.2, "ωB97M-V_reaction_free_energy_at_1_bar_kJ_mol": {"100 °C": -106.5, "200 °C": -107.2, "300 °C": -108.2, "400 °C": -109.5}, "paths": [{"whole_spin": "doublet", "tries": 88, "path": "The lowest found. A lower one may exist.", "stages": [{"no_barrier": "On the potential the free reactants can fall together into the products' complex with no barrier. ωB97X-D3(BJ) single points at 19 places on that approach, from +7 to -142 kJ/mol over those molecules in their lowest spins, show none over 4 kJ/mol, though one between two of them wouldn't show, and that functional and basis tend to bind more than ωB97M-V does."}], "lowest_complexes_found": [{"what": "the products' complex", "enthalpy_over_the_free_reactants_at_298_K_kJ_mol": {"ωB97M-V": -150.4, "PW6B95-D3(BJ)": -149.8, "PBE0-D3(BJ)": -149.5, "r²SCAN-D4": -150.4, "range": "0.9 kJ/mol, 1% of their mean size", "signs": "agree"}, "entropy_at_298_K_J_mol_K": -232.7, "parting": ["C–H 2.14 Å, order 0.12"], "forming": ["O–H 0.97 Å, order 0.89"], "charge_on_the_first_reactants_atoms_e": 0.29, "spin_on_them": 0.97}, {"what": "the reactants' complex", "enthalpy_over_the_free_reactants_at_298_K_kJ_mol": {"ωB97M-V": -52.8, "PW6B95-D3(BJ)": -53.3, "PBE0-D3(BJ)": -46.6, "r²SCAN-D4": -52.6, "range": "6.7 kJ/mol, 13% of their mean size", "signs": "agree"}, "entropy_at_298_K_J_mol_K": -237.5, "parting": ["C–H 1.10 Å, order 0.95"], "forming": ["O–H 2.45 Å, order 0.00"], "charge_on_the_first_reactants_atoms_e": 0.13, "spin_on_them": 0.06}]}], "rates": {"no_saddle": "The methods enter only by the reaction's free energy, so their agreement says nothing of the rate's error.", "°C": [100, 200, 300, 400], "log10_rate_constant_cm3_per_molecule_and_s": {"hard spheres": [-9.6, -9.6, -9.5, -9.5]}, "ωB97M-V_log10_chance_per_collision": [0.0, 0.0, 0.0, 0.0], "ωB97M-V_limited_at_300_°C_by": "the reactants' meeting, so this is only a ceiling, and the need to line up can make the real rate far lower"}, "run_times": ["search over shapes, conformers and spins, with the learned potential OrbMol-v2, 2 runs (25 to 26 atoms): 118 to 126 s each on 16 vCPUs (AMD EPYC).", "ωB97X-D3(BJ) relaxations and vibrations, and single points in four functionals, in PySCF, 2 runs (25 to 26 atoms): 1,726 to 4,487 s each on 8 vCPUs (AMD EPYC).", "search over shapes, conformers and spins, with the learned potential OrbMol-v2, 2 runs (17 to 18 atoms): 46 to 70 s each on 4 vCPUs (AMD EPYC, Intel Xeon).", "ωB97X-D3(BJ) relaxations and vibrations, and single points in four functionals, in PySCF, 2 runs (17 to 18 atoms): 841 to 2,027 s each on 16 vCPUs (AMD EPYC, Intel Xeon).", "search for a reaction's path, with the learned potential OrbMol-v2 (43 atoms): 1,637 s on 16 vCPUs (AMD EPYC).", "ωB97X-D3(BJ) single points along a path, in PySCF (43 atoms): 6,877 s on 32 vCPUs (Intel Xeon).", "ωB97X-D3(BJ) relaxation of a complex, its vibrations, and single points in four functionals, in PySCF, 2 runs (43 atoms): 19,595 to 21,387 s each on 32 vCPUs (AMD EPYC)."]}